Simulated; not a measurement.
{"formula": "LuAg(CO3)2", "space_group": "C2/c", "property": "orbital make-up of the electronic states", "method": {"name": "r²SCAN, with Löwdin's projections of the states", "program": "our DFT code", "known_error": "In our tests on 61 crystals, our DFT code and VASP agreed within 0.05 eV on a centre and 1 point on a share nine times in ten, but another choice of orbitals often changes a share by 10 to 60% of itself, and typically moves a centre by 0.1 eV, or by 0.3 for an early metal's d and 0.7 for a metal's p."}, "notes": ["Our DFT code projects the states on free atoms' orbitals, made orthogonal by Löwdin's method, and our own script averages over energy, so counts and shares are approximate.", "A shell's centre is the mean energy of the middle 80% of its filled states, over all its element's atoms, and its marks are the means around their 10% and 90% points. Its count includes its share of the bonds, so a formally empty shell has one too.", "What a shell has below the lowest energy that is counted, as in the 2s bands of N, O and F, is left out, so its count can be short.", "Energies are from the valence-band top, and states are counted down to −12 eV. A shell may have gaps between its marks, so its centre is a mean and needn't be a level. Weight in a distant band can pull a mark far out, and the centre too.", "The shares of the highest filled and the lowest empty state are means over any states that are degenerate with them. Those within 0.3 eV can differ, since a flatter band nearby can outweigh that state.", "The d shell of Lu is wide enough to take in part of the neighbours' states, so its weight in the filled states can be too high.", "r²SCAN puts Lu's filled 4f levels too high, so their centre is too shallow.", "These states are calculated without spin–orbit coupling, which would split Lu 4f.", "The remaining notes are on the crystal's structure and ground state.", "r²SCAN puts Cu's and Ag's filled d levels too high, so such a compound's gap is typically 0.8 to 1.5 eV too narrow, and can close."], "caution": "Some of these results are doubtful; see the notes after them.", "values": {"filled_shells": {"Ag 4d": {"electrons_per_atom": 9.9, "centre_eV": -1.52, "lower_mark_eV": -2.9, "upper_mark_eV": -0.5}, "Lu 5d": {"electrons_per_atom": 1.2, "centre_eV": -4.9, "lower_mark_eV": -8.4, "upper_mark_eV": -1.6}, "Lu 4f": {"electrons_per_atom": 14.0, "centre_eV": -2.75, "lower_mark_eV": -3.1, "upper_mark_eV": -2.4}, "C 2p": {"electrons_per_atom": 1.4, "centre_eV": -6.74, "lower_mark_eV": -7.5, "upper_mark_eV": -5.7}, "O 2p": {"electrons_per_atom": 4.7, "centre_eV": -3.93, "lower_mark_eV": -7.9, "upper_mark_eV": -1.2}}, "shares_within_0.3_eV_of_the_valence_band_top_percent": {"Ag 4d": 53, "O 2p": 36, "Lu 5d": 1, "Lu 4f": 1, "the rest": 9}, "shares_within_0.3_eV_of_the_conduction_band_bottom_percent": {"O 2p": 8, "Ag 4d": 5, "Lu 5d": 1, "C 2p": 1, "the rest": 84}, "shares_of_the_highest_filled_state_percent": {"Ag 4d": 50, "O 2p": 40, "Lu 5d": 1, "Lu 4f": 1, "the rest": 7}, "shares_of_the_lowest_empty_state_percent": {"O 2p": 7, "Ag 4d": 6, "Lu 5d": 1, "the rest": 86}}, "structure": {"cell": {"a": 9.411, "b": 8.167, "c": 7.068, "beta": 119.06}, "sites": [["Ag", "4e", 0, 0.0703, 0.25], ["Lu", "4e", 0, 0.5841, 0.25], ["C", "8f", 0.2374, 0.3615, 0.2746], ["O", "8f", 0.0904, 0.3742, 0.1126], ["O", "8f", 0.1551, 0.2204, 0.7391], ["O", "8f", 0.2378, 0.0572, 0.5558]], "relaxed_in": "r²SCAN", "starting_structure": "a guess, made by putting other elements into another crystal's structure, and relaxing or resizing it with learned potentials"}, "ground_state": {"method": "r²SCAN", "program": "our DFT code", "energy_above_hull_meV_per_atom": 0, "magnetic_order": "none"}, "notes_on_the_results": {"notes": ["The rest of the states lies in shells that aren't named, such as most elements' outer s, or in no orbital, as between the atoms. At the conduction-band bottom it is so large that the named shells are a poor description. Most metals' empty p shells aren't projected on, so their neighbours' counts and shares take in part of that weight.", "The remaining notes are on the crystal's structure and ground state.", "The crystal's relaxation moved far from the starting structure."]}, "run_times": {"this_property": ["Our DFT code, r²SCAN single point with density of states (20 atoms, 100 k-points, 900-point k-mesh for the density of states): 69 s on 16 vCPUs (Intel Xeon)."]}}